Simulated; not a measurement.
{"series": "Thermal ALD from Ru(CH2CHCHCH2)(PhEt) and NH3", "what_changes": "the film or its face", "about": "These values are gathered from the members' own records, and the series may have further members that aren't given here. A pair of members is compared in the methods that have both. The methods disagree on it if two put it in opposite orders, each by more than any stated margin, and it's otherwise too close to tell if one is within that margin. Signs are counted likewise. A percentage is null where the mean size is within the margin. Agreement between methods doesn't show that they're right.", "quantities": [{"quantity": "the lowest temperature at which the film grows, limited or not, in K", "methods_and_checks": ["Our own mean-field simulations of thermal ALD on one face of the film, every 25 °C from 50 to 650 °C, with rate constants from plane-wave DFT: rev-vdW-DF2's structures and vibrations, and each functional's single points. Doses are 10 Pa of the precursor for 2 s and 100 Pa of each co-reactant for 10 s. optB88-vdW is close kin to rev-vdW-DF2, and RPBE has no dispersion, which can give a molecule a false barrier to landing. The model has only the film's own surface and buries free carbon only where a quantity says so, so it can miss the decomposition that ends a real window. It assumes that by-products never return, so that an uphill cycle can run, that a dose of Si or B limits itself, and that just one layer of a compound film can react in a cycle, and mixes freely. It also assumes that H and a co-reactant's own species don't crowd the precursor's, though in DFT's layers they do. Many windows rest on that, so a note gives rev-vdW-DF2's value with shared crowding where it differs. Each cycle has its own list of steps, whose choice can change a carbon-bearing precursor's growth hundreds of times, and decide whether there is any. A full layer can jam, since a step's products need their whole size in it, which can give a false lack of growth. Growth can be very sensitive to those sizes: making one residue 7% smaller cut one cycle's a hundredfold, and giving fragments that differ only in H their own sizes, in place of one, moved some onsets by over 200 K, in several functionals alike. Growth counts as the film's where it's near its composition, the precursor doesn't go on depositing with its residues, and no one foreign solid stays favoured, with over one atom a nm² of its foreign elements on the face, through all the doses (in unlimited growth, the precursor's) of the last cycle, or of most of the last ones where they swing. One usually is after some dose, so a real film may be impure. Growth doesn't count as self-limited where a longer dose of the precursor, or of a co-reactant with Al or Zn, was found to raise the deposit steeply, to several layers. All four functionals put every checked deposition from a halide, a carbonyl or RuO4 too far uphill, by about half of its enthalpy's mean size, so a lack of growth, or etching, may be false even where they agree. This model missed our pass mark against published processes (70% of each outcome right, and temperatures within 50 K, better than guessing their median and 75% in order). So did an earlier version, whose cases guided its changes. It ran at its own doses, on flat faces, and is fitted to no case, but wasn't built blind to any. Growth counted, self-limited or not, at any temperature that the paper tried, unless one foreign solid stayed favoured. The figures are rev-vdW-DF2's. Its new cases are too few for a pass. Of 6 processes that grew the metal, it grew it in 3, but all of those are just old cases with one more dose. In 6 that grew an oxide or a nitride, it grew no metal, but nothing else either. For 7 precursors, its temperatures of decomposition were a mean 219 K from the published ones (42% of the absolute temperature; +162 K with its sign), or 120 K (23%; +40 K) if their carbon can become graphite, against 85 K for guessing their median. Many of the published ones are only upper bounds, and one is disputed. On the old cases, which are no test of the changes, it grew the metal in 19 of the 24 that did (RPBE in 4, and rev-vdW-DF2 in 2 if every adsorbate crowds every other), and wrongly in 3 of the 11 that didn't. It was off by 78 K (16%; +58 K) in 18 lowest reported temperatures of growth, against 47 K for guessing, and by 267 K (50%; +255 K) in 8 of decomposition, or 126 K (24%; +37 K) with graphite, against 86 K. Temperatures outside 50 to 650 °C count as those ends, and without graphite 9 of the 15 precursors didn't decompose below 650 °C. Most of the processes that grew the metal burn the ligands of Ru, Rh or Ir, and none confirms the model's growth from a chloride, or of a silicide or an aluminide. The model also missed our pass mark on published processes for Co, Cu, Ni, Pt, W and four nitrides, with no silicide or aluminide among them. They were listed beforehand, but the model was then changed after runs on closely related cycles, and a few weren't calculated. In rev-vdW-DF2 it grew the metal in 13 of 15 that did (7 if every adsorbate crowds every other, and 4 in RPBE), though two of those were only a Cu precursor's own decomposition. The count stayed at 13 until more of nitrogen's steps were added, which made it 14, but that came after these results had been seen, so the gain is no test. It grew the metal in just 2 of 12 more that had been set aside as poorer tests. It grew a conducting nitride in 2 of 10 that did, and only from 450 °C. Of 28 that gave an oxide, another nitride or nothing, it wrongly grew the conductor in 11 (4 with that crowding), and nothing in 14. With O₂ or O₃ as the only co-reactant, all 12 processes of Co, Cu, Ni and W really gave oxides, but it gave the metal in 7. It was off by a mean 122 K (23% of the absolute temperature; +89 K with its sign) in 11 lowest reported temperatures of growth, most of all on the nitrides, against 79 K for guessing their median. In 11 temperatures of decomposition, many only bounds and none on Cu or Ni, it was off by 264 K (51%; +264 K), or 135 K (26%; +84 K) with graphite, against 66 K. Those figures count as 650 °C the 2 that didn't grow below that, and the 7 that didn't decompose (1 with graphite)."], "members": [{"member": "Ru(0001)", "note": "With shared crowding, none. The cycles already deposit from 648 K in rev-vdW-DF2 (solid C), 698 K in r²SCAN+rVV10 (solid C), 648 K in optB88-vdW (solid C) and 798 K in RPBE (solid C), and only the favouring of that solid keeps this from counting. How much of it would form wasn't calculated. As the precursor lands, a ligand already lets go of much of its hold on the metal, so its binding includes that, and its first barriers aren't those of the whole molecule. Whether a search finds such a form is partly chance, and can make similar precursors' binding differ by over 2 eV. The precursor's carbon has no sink in the model's main runs, so any that stays shuts the face, and limits the growth by assumption. A lack of deposition by the precursor alone, or a window's upper end, is therefore no sign that it's stable. In the other limit, if its carbon can also become graphite with no barrier, which may be too easy, the precursor alone first goes on depositing at 200 °C in rev-vdW-DF2. Only bare C atoms and chains become graphite, so any other fragments can jam the face, and delay that by over 100 K.", "rev-vdW-DF2": 698.0, "r²SCAN+rVV10": 723.0, "optB88-vdW": 698.0}, {"member": "Ru(10-11)", "note": "The cycles already deposit from 673 K in rev-vdW-DF2 (solid C), 723 K in r²SCAN+rVV10 (solid C) and 698 K in optB88-vdW (solid C), and only the favouring of that solid keeps this from counting. How much of it would form wasn't calculated. As the precursor lands, a ligand already lets go of much of its hold on the metal, so its binding includes that, and its first barriers aren't those of the whole molecule. Whether a search finds such a form is partly chance, and can make similar precursors' binding differ by over 2 eV. The precursor's carbon has no sink in the model's main runs, so any that stays shuts the face, and limits the growth by assumption. A lack of deposition by the precursor alone, or a window's upper end, is therefore no sign that it's stable. In the other limit, if its carbon can also become graphite with no barrier, which may be too easy, the precursor alone first goes on depositing at 400 °C in rev-vdW-DF2. Only bare C atoms and chains become graphite, so any other fragments can jam the face, and delay that by over 100 K. At 375 to 400 °C in rev-vdW-DF2; 400 °C in optB88-vdW the cycles don't settle, but swing, and their mean is given. Such swings need the model's uniform layer, and may not be real.", "rev-vdW-DF2": 723.0, "r²SCAN+rVV10": 773.0, "optB88-vdW": 748.0, "RPBE": 623.0}, {"member": "Ru(10-15)", "note": "With shared crowding, none. The cycles already deposit from 723 K in rev-vdW-DF2 (solid C), 748 K in r²SCAN+rVV10 (solid C) and 673 K in optB88-vdW (solid C), and only the favouring of that solid keeps this from counting. How much of it would form wasn't calculated. In the model all sites are alike, and each fragment and top has the best place that was found, so on this face every site can act as the step's edge, and the terraces have no paths of their own. As the precursor lands, a ligand already lets go of much of its hold on the metal, so its binding includes that, and its first barriers aren't those of the whole molecule. Whether a search finds such a form is partly chance, and can make similar precursors' binding differ by over 2 eV. The precursor's carbon has no sink in the model's main runs, so any that stays shuts the face, and limits the growth by assumption. A lack of deposition by the precursor alone, or a window's upper end, is therefore no sign that it's stable. In the other limit, if its carbon can also become graphite with no barrier, which may be too easy, the precursor alone first goes on depositing at 625 °C in rev-vdW-DF2. Only bare C atoms and chains become graphite, so any other fragments can jam the face, and delay that by over 100 K. At 500 °C in r²SCAN+rVV10 the cycles don't settle, but swing, and their mean is given. Such swings need the model's uniform layer, and may not be real.", "rev-vdW-DF2": 773.0, "r²SCAN+rVV10": 773.0, "optB88-vdW": 748.0, "RPBE": 648.0}]}, {"quantity": "the lowest temperature at which one dose of the precursor by itself leaves a C atom a nm² in broken ligands, in K", "methods_and_checks": ["Our own mean-field simulations of thermal ALD on one face of the film, every 25 °C from 50 to 650 °C, with rate constants from plane-wave DFT: rev-vdW-DF2's structures and vibrations, and each functional's single points. Doses are 10 Pa of the precursor for 2 s and 100 Pa of each co-reactant for 10 s. optB88-vdW is close kin to rev-vdW-DF2, and RPBE has no dispersion, which can give a molecule a false barrier to landing. The model has only the film's own surface and buries free carbon only where a quantity says so, so it can miss the decomposition that ends a real window. It assumes that by-products never return, so that an uphill cycle can run, that a dose of Si or B limits itself, and that just one layer of a compound film can react in a cycle, and mixes freely. It also assumes that H and a co-reactant's own species don't crowd the precursor's, though in DFT's layers they do. Many windows rest on that, so a note gives rev-vdW-DF2's value with shared crowding where it differs. Each cycle has its own list of steps, whose choice can change a carbon-bearing precursor's growth hundreds of times, and decide whether there is any. A full layer can jam, since a step's products need their whole size in it, which can give a false lack of growth. Growth can be very sensitive to those sizes: making one residue 7% smaller cut one cycle's a hundredfold, and giving fragments that differ only in H their own sizes, in place of one, moved some onsets by over 200 K, in several functionals alike. Growth counts as the film's where it's near its composition, the precursor doesn't go on depositing with its residues, and no one foreign solid stays favoured, with over one atom a nm² of its foreign elements on the face, through all the doses (in unlimited growth, the precursor's) of the last cycle, or of most of the last ones where they swing. One usually is after some dose, so a real film may be impure. Growth doesn't count as self-limited where a longer dose of the precursor, or of a co-reactant with Al or Zn, was found to raise the deposit steeply, to several layers. All four functionals put every checked deposition from a halide, a carbonyl or RuO4 too far uphill, by about half of its enthalpy's mean size, so a lack of growth, or etching, may be false even where they agree. This model missed our pass mark against published processes (70% of each outcome right, and temperatures within 50 K, better than guessing their median and 75% in order). So did an earlier version, whose cases guided its changes. It ran at its own doses, on flat faces, and is fitted to no case, but wasn't built blind to any. Growth counted, self-limited or not, at any temperature that the paper tried, unless one foreign solid stayed favoured. The figures are rev-vdW-DF2's. Its new cases are too few for a pass. Of 6 processes that grew the metal, it grew it in 3, but all of those are just old cases with one more dose. In 6 that grew an oxide or a nitride, it grew no metal, but nothing else either. For 7 precursors, its temperatures of decomposition were a mean 219 K from the published ones (42% of the absolute temperature; +162 K with its sign), or 120 K (23%; +40 K) if their carbon can become graphite, against 85 K for guessing their median. Many of the published ones are only upper bounds, and one is disputed. On the old cases, which are no test of the changes, it grew the metal in 19 of the 24 that did (RPBE in 4, and rev-vdW-DF2 in 2 if every adsorbate crowds every other), and wrongly in 3 of the 11 that didn't. It was off by 78 K (16%; +58 K) in 18 lowest reported temperatures of growth, against 47 K for guessing, and by 267 K (50%; +255 K) in 8 of decomposition, or 126 K (24%; +37 K) with graphite, against 86 K. Temperatures outside 50 to 650 °C count as those ends, and without graphite 9 of the 15 precursors didn't decompose below 650 °C. Most of the processes that grew the metal burn the ligands of Ru, Rh or Ir, and none confirms the model's growth from a chloride, or of a silicide or an aluminide. The model also missed our pass mark on published processes for Co, Cu, Ni, Pt, W and four nitrides, with no silicide or aluminide among them. They were listed beforehand, but the model was then changed after runs on closely related cycles, and a few weren't calculated. In rev-vdW-DF2 it grew the metal in 13 of 15 that did (7 if every adsorbate crowds every other, and 4 in RPBE), though two of those were only a Cu precursor's own decomposition. The count stayed at 13 until more of nitrogen's steps were added, which made it 14, but that came after these results had been seen, so the gain is no test. It grew the metal in just 2 of 12 more that had been set aside as poorer tests. It grew a conducting nitride in 2 of 10 that did, and only from 450 °C. Of 28 that gave an oxide, another nitride or nothing, it wrongly grew the conductor in 11 (4 with that crowding), and nothing in 14. With O₂ or O₃ as the only co-reactant, all 12 processes of Co, Cu, Ni and W really gave oxides, but it gave the metal in 7. It was off by a mean 122 K (23% of the absolute temperature; +89 K with its sign) in 11 lowest reported temperatures of growth, most of all on the nitrides, against 79 K for guessing their median. In 11 temperatures of decomposition, many only bounds and none on Cu or Ni, it was off by 264 K (51%; +264 K), or 135 K (26%; +84 K) with graphite, against 66 K. Those figures count as 650 °C the 2 that didn't grow below that, and the 7 that didn't decompose (1 with graphite)."], "members": [{"member": "Ru(0001)", "note": "Perhaps lower in rev-vdW-DF2, r²SCAN+rVV10, optB88-vdW and RPBE. As the precursor lands, a ligand already lets go of much of its hold on the metal, so its binding includes that, and its first barriers aren't those of the whole molecule. Whether a search finds such a form is partly chance, and can make similar precursors' binding differ by over 2 eV. The precursor's carbon has no sink in the model's main runs, so any that stays shuts the face, and limits the growth by assumption. A lack of deposition by the precursor alone, or a window's upper end, is therefore no sign that it's stable. In the other limit, if its carbon can also become graphite with no barrier, which may be too easy, the precursor alone first goes on depositing at 200 °C in rev-vdW-DF2. Only bare C atoms and chains become graphite, so any other fragments can jam the face, and delay that by over 100 K.", "rev-vdW-DF2": 323.0, "r²SCAN+rVV10": 323.0, "optB88-vdW": 323.0, "RPBE": 323.0}, {"member": "Ru(10-11)", "note": "Perhaps lower in rev-vdW-DF2, r²SCAN+rVV10, optB88-vdW and RPBE. As the precursor lands, a ligand already lets go of much of its hold on the metal, so its binding includes that, and its first barriers aren't those of the whole molecule. Whether a search finds such a form is partly chance, and can make similar precursors' binding differ by over 2 eV. The precursor's carbon has no sink in the model's main runs, so any that stays shuts the face, and limits the growth by assumption. A lack of deposition by the precursor alone, or a window's upper end, is therefore no sign that it's stable. In the other limit, if its carbon can also become graphite with no barrier, which may be too easy, the precursor alone first goes on depositing at 400 °C in rev-vdW-DF2. Only bare C atoms and chains become graphite, so any other fragments can jam the face, and delay that by over 100 K.", "rev-vdW-DF2": 323.0, "r²SCAN+rVV10": 323.0, "optB88-vdW": 323.0, "RPBE": 323.0}, {"member": "Ru(10-15)", "note": "Perhaps lower in rev-vdW-DF2, r²SCAN+rVV10, optB88-vdW and RPBE. In the model all sites are alike, and each fragment and top has the best place that was found, so on this face every site can act as the step's edge, and the terraces have no paths of their own. As the precursor lands, a ligand already lets go of much of its hold on the metal, so its binding includes that, and its first barriers aren't those of the whole molecule. Whether a search finds such a form is partly chance, and can make similar precursors' binding differ by over 2 eV. The precursor's carbon has no sink in the model's main runs, so any that stays shuts the face, and limits the growth by assumption. A lack of deposition by the precursor alone, or a window's upper end, is therefore no sign that it's stable. In the other limit, if its carbon can also become graphite with no barrier, which may be too easy, the precursor alone first goes on depositing at 625 °C in rev-vdW-DF2. Only bare C atoms and chains become graphite, so any other fragments can jam the face, and delay that by over 100 K.", "rev-vdW-DF2": 323.0, "r²SCAN+rVV10": 323.0, "optB88-vdW": 323.0, "RPBE": 323.0}], "agreement": {"margin": 25.0, "all methods but RPBE": {"on_each_member's_sign": {"agree": 3, "disagree": 0}, "on_each_pair's_order": {"agree": 0, "disagree": 0, "too_close_to_tell": 3}}, "all methods": {"on_each_member's_sign": {"agree": 3, "disagree": 0}, "on_each_pair's_order": {"agree": 0, "disagree": 0, "too_close_to_tell": 3}}, "r²SCAN+rVV10 against rev-vdW-DF2": {"on_each_member's_sign": {"agree": 3, "disagree": 0}, "on_each_pair's_order": {"agree": 0, "disagree": 0, "too_close_to_tell": 3}, "mean_difference": 0.0, "mean_absolute_difference_as_percent_of_the_mean_size": 0.0, "mean_absolute_difference_in_changes_between_members_as_percent_of_their_mean_size": null}, "optB88-vdW against rev-vdW-DF2": {"on_each_member's_sign": {"agree": 3, "disagree": 0}, "on_each_pair's_order": {"agree": 0, "disagree": 0, "too_close_to_tell": 3}, "mean_difference": 0.0, "mean_absolute_difference_as_percent_of_the_mean_size": 0.0, "mean_absolute_difference_in_changes_between_members_as_percent_of_their_mean_size": null}, "RPBE against rev-vdW-DF2": {"on_each_member's_sign": {"agree": 3, "disagree": 0}, "on_each_pair's_order": {"agree": 0, "disagree": 0, "too_close_to_tell": 3}, "mean_difference": 0.0, "mean_absolute_difference_as_percent_of_the_mean_size": 0.0, "mean_absolute_difference_in_changes_between_members_as_percent_of_their_mean_size": null}}}, {"quantity": "the lowest temperature at which the precursor by itself goes on depositing if its carbon can also become graphite with no barrier, in K", "methods_and_checks": ["Our own mean-field simulations of thermal ALD on one face of the film, every 25 °C from 50 to 650 °C, with rate constants from plane-wave DFT: rev-vdW-DF2's structures and vibrations, and each functional's single points. Doses are 10 Pa of the precursor for 2 s and 100 Pa of each co-reactant for 10 s. optB88-vdW is close kin to rev-vdW-DF2, and RPBE has no dispersion, which can give a molecule a false barrier to landing. The model has only the film's own surface and buries free carbon only where a quantity says so, so it can miss the decomposition that ends a real window. It assumes that by-products never return, so that an uphill cycle can run, that a dose of Si or B limits itself, and that just one layer of a compound film can react in a cycle, and mixes freely. It also assumes that H and a co-reactant's own species don't crowd the precursor's, though in DFT's layers they do. Many windows rest on that, so a note gives rev-vdW-DF2's value with shared crowding where it differs. Each cycle has its own list of steps, whose choice can change a carbon-bearing precursor's growth hundreds of times, and decide whether there is any. A full layer can jam, since a step's products need their whole size in it, which can give a false lack of growth. Growth can be very sensitive to those sizes: making one residue 7% smaller cut one cycle's a hundredfold, and giving fragments that differ only in H their own sizes, in place of one, moved some onsets by over 200 K, in several functionals alike. Growth counts as the film's where it's near its composition, the precursor doesn't go on depositing with its residues, and no one foreign solid stays favoured, with over one atom a nm² of its foreign elements on the face, through all the doses (in unlimited growth, the precursor's) of the last cycle, or of most of the last ones where they swing. One usually is after some dose, so a real film may be impure. Growth doesn't count as self-limited where a longer dose of the precursor, or of a co-reactant with Al or Zn, was found to raise the deposit steeply, to several layers. All four functionals put every checked deposition from a halide, a carbonyl or RuO4 too far uphill, by about half of its enthalpy's mean size, so a lack of growth, or etching, may be false even where they agree. This model missed our pass mark against published processes (70% of each outcome right, and temperatures within 50 K, better than guessing their median and 75% in order). So did an earlier version, whose cases guided its changes. It ran at its own doses, on flat faces, and is fitted to no case, but wasn't built blind to any. Growth counted, self-limited or not, at any temperature that the paper tried, unless one foreign solid stayed favoured. The figures are rev-vdW-DF2's. Its new cases are too few for a pass. Of 6 processes that grew the metal, it grew it in 3, but all of those are just old cases with one more dose. In 6 that grew an oxide or a nitride, it grew no metal, but nothing else either. For 7 precursors, its temperatures of decomposition were a mean 219 K from the published ones (42% of the absolute temperature; +162 K with its sign), or 120 K (23%; +40 K) if their carbon can become graphite, against 85 K for guessing their median. Many of the published ones are only upper bounds, and one is disputed. On the old cases, which are no test of the changes, it grew the metal in 19 of the 24 that did (RPBE in 4, and rev-vdW-DF2 in 2 if every adsorbate crowds every other), and wrongly in 3 of the 11 that didn't. It was off by 78 K (16%; +58 K) in 18 lowest reported temperatures of growth, against 47 K for guessing, and by 267 K (50%; +255 K) in 8 of decomposition, or 126 K (24%; +37 K) with graphite, against 86 K. Temperatures outside 50 to 650 °C count as those ends, and without graphite 9 of the 15 precursors didn't decompose below 650 °C. Most of the processes that grew the metal burn the ligands of Ru, Rh or Ir, and none confirms the model's growth from a chloride, or of a silicide or an aluminide. The model also missed our pass mark on published processes for Co, Cu, Ni, Pt, W and four nitrides, with no silicide or aluminide among them. They were listed beforehand, but the model was then changed after runs on closely related cycles, and a few weren't calculated. In rev-vdW-DF2 it grew the metal in 13 of 15 that did (7 if every adsorbate crowds every other, and 4 in RPBE), though two of those were only a Cu precursor's own decomposition. The count stayed at 13 until more of nitrogen's steps were added, which made it 14, but that came after these results had been seen, so the gain is no test. It grew the metal in just 2 of 12 more that had been set aside as poorer tests. It grew a conducting nitride in 2 of 10 that did, and only from 450 °C. Of 28 that gave an oxide, another nitride or nothing, it wrongly grew the conductor in 11 (4 with that crowding), and nothing in 14. With O₂ or O₃ as the only co-reactant, all 12 processes of Co, Cu, Ni and W really gave oxides, but it gave the metal in 7. It was off by a mean 122 K (23% of the absolute temperature; +89 K with its sign) in 11 lowest reported temperatures of growth, most of all on the nitrides, against 79 K for guessing their median. In 11 temperatures of decomposition, many only bounds and none on Cu or Ni, it was off by 264 K (51%; +264 K), or 135 K (26%; +84 K) with graphite, against 66 K. Those figures count as 650 °C the 2 that didn't grow below that, and the 7 that didn't decompose (1 with graphite)."], "members": [{"member": "Ru(0001)", "note": "As the precursor lands, a ligand already lets go of much of its hold on the metal, so its binding includes that, and its first barriers aren't those of the whole molecule. Whether a search finds such a form is partly chance, and can make similar precursors' binding differ by over 2 eV. The precursor's carbon has no sink in the model's main runs, so any that stays shuts the face, and limits the growth by assumption. A lack of deposition by the precursor alone, or a window's upper end, is therefore no sign that it's stable. In the other limit, if its carbon can also become graphite with no barrier, which may be too easy, the precursor alone first goes on depositing at 200 °C in rev-vdW-DF2. Only bare C atoms and chains become graphite, so any other fragments can jam the face, and delay that by over 100 K.", "rev-vdW-DF2": 473.0, "r²SCAN+rVV10": 498.0, "optB88-vdW": 523.0, "RPBE": 448.0}, {"member": "Ru(10-11)", "note": "With shared crowding, 623 K. As the precursor lands, a ligand already lets go of much of its hold on the metal, so its binding includes that, and its first barriers aren't those of the whole molecule. Whether a search finds such a form is partly chance, and can make similar precursors' binding differ by over 2 eV. The precursor's carbon has no sink in the model's main runs, so any that stays shuts the face, and limits the growth by assumption. A lack of deposition by the precursor alone, or a window's upper end, is therefore no sign that it's stable. In the other limit, if its carbon can also become graphite with no barrier, which may be too easy, the precursor alone first goes on depositing at 400 °C in rev-vdW-DF2. Only bare C atoms and chains become graphite, so any other fragments can jam the face, and delay that by over 100 K.", "rev-vdW-DF2": 673.0, "r²SCAN+rVV10": 723.0, "optB88-vdW": 598.0, "RPBE": 498.0}, {"member": "Ru(10-15)", "note": "No temperature can be given in r²SCAN+rVV10. With shared crowding, 423 K. In the model all sites are alike, and each fragment and top has the best place that was found, so on this face every site can act as the step's edge, and the terraces have no paths of their own. As the precursor lands, a ligand already lets go of much of its hold on the metal, so its binding includes that, and its first barriers aren't those of the whole molecule. Whether a search finds such a form is partly chance, and can make similar precursors' binding differ by over 2 eV. The precursor's carbon has no sink in the model's main runs, so any that stays shuts the face, and limits the growth by assumption. A lack of deposition by the precursor alone, or a window's upper end, is therefore no sign that it's stable. In the other limit, if its carbon can also become graphite with no barrier, which may be too easy, the precursor alone first goes on depositing at 625 °C in rev-vdW-DF2. Only bare C atoms and chains become graphite, so any other fragments can jam the face, and delay that by over 100 K.", "rev-vdW-DF2": 898.0, "optB88-vdW": 473.0, "RPBE": 473.0}], "agreement": {"margin": 25.0, "all methods but RPBE": {"on_each_member's_sign": {"agree": 3, "disagree": 0}, "on_each_pair's_order": {"agree": 1, "disagree": 2}}, "all methods": {"on_each_member's_sign": {"agree": 3, "disagree": 0}, "on_each_pair's_order": {"agree": 1, "disagree": 2}}, "optB88-vdW against rev-vdW-DF2": {"on_each_member's_sign": {"agree": 3, "disagree": 0}, "on_each_pair's_order": {"agree": 1, "disagree": 2}, "mean_difference": -150.0, "mean_absolute_difference_as_percent_of_the_mean_size": 26.9, "mean_absolute_difference_in_changes_between_members_as_percent_of_their_mean_size": 111.8}, "r²SCAN+rVV10 against rev-vdW-DF2": {"on_each_member's_sign": {"agree": 2, "disagree": 0}, "on_each_pair's_order": {"agree": 1, "disagree": 0}, "mean_difference": 37.5, "mean_absolute_difference_as_percent_of_the_mean_size": 6.5, "mean_absolute_difference_in_changes_between_members_as_percent_of_their_mean_size": 12.5}, "RPBE against rev-vdW-DF2": {"on_each_member's_sign": {"agree": 3, "disagree": 0}, "on_each_pair's_order": {"agree": 1, "disagree": 0, "too_close_to_tell": 2}, "mean_difference": -208.0, "mean_absolute_difference_as_percent_of_the_mean_size": 30.6, "mean_absolute_difference_in_changes_between_members_as_percent_of_their_mean_size": 94.1}}}, {"quantity": "the width of the film's window of self-limited growth up to 400 °C, in K (25 for each temperature in it)", "methods_and_checks": ["Our own mean-field simulations of thermal ALD on one face of the film, every 25 °C from 50 to 650 °C, with rate constants from plane-wave DFT: rev-vdW-DF2's structures and vibrations, and each functional's single points. Doses are 10 Pa of the precursor for 2 s and 100 Pa of each co-reactant for 10 s. optB88-vdW is close kin to rev-vdW-DF2, and RPBE has no dispersion, which can give a molecule a false barrier to landing. The model has only the film's own surface and buries free carbon only where a quantity says so, so it can miss the decomposition that ends a real window. It assumes that by-products never return, so that an uphill cycle can run, that a dose of Si or B limits itself, and that just one layer of a compound film can react in a cycle, and mixes freely. It also assumes that H and a co-reactant's own species don't crowd the precursor's, though in DFT's layers they do. Many windows rest on that, so a note gives rev-vdW-DF2's value with shared crowding where it differs. Each cycle has its own list of steps, whose choice can change a carbon-bearing precursor's growth hundreds of times, and decide whether there is any. A full layer can jam, since a step's products need their whole size in it, which can give a false lack of growth. Growth can be very sensitive to those sizes: making one residue 7% smaller cut one cycle's a hundredfold, and giving fragments that differ only in H their own sizes, in place of one, moved some onsets by over 200 K, in several functionals alike. Growth counts as the film's where it's near its composition, the precursor doesn't go on depositing with its residues, and no one foreign solid stays favoured, with over one atom a nm² of its foreign elements on the face, through all the doses (in unlimited growth, the precursor's) of the last cycle, or of most of the last ones where they swing. One usually is after some dose, so a real film may be impure. Growth doesn't count as self-limited where a longer dose of the precursor, or of a co-reactant with Al or Zn, was found to raise the deposit steeply, to several layers. All four functionals put every checked deposition from a halide, a carbonyl or RuO4 too far uphill, by about half of its enthalpy's mean size, so a lack of growth, or etching, may be false even where they agree. This model missed our pass mark against published processes (70% of each outcome right, and temperatures within 50 K, better than guessing their median and 75% in order). So did an earlier version, whose cases guided its changes. It ran at its own doses, on flat faces, and is fitted to no case, but wasn't built blind to any. Growth counted, self-limited or not, at any temperature that the paper tried, unless one foreign solid stayed favoured. The figures are rev-vdW-DF2's. Its new cases are too few for a pass. Of 6 processes that grew the metal, it grew it in 3, but all of those are just old cases with one more dose. In 6 that grew an oxide or a nitride, it grew no metal, but nothing else either. For 7 precursors, its temperatures of decomposition were a mean 219 K from the published ones (42% of the absolute temperature; +162 K with its sign), or 120 K (23%; +40 K) if their carbon can become graphite, against 85 K for guessing their median. Many of the published ones are only upper bounds, and one is disputed. On the old cases, which are no test of the changes, it grew the metal in 19 of the 24 that did (RPBE in 4, and rev-vdW-DF2 in 2 if every adsorbate crowds every other), and wrongly in 3 of the 11 that didn't. It was off by 78 K (16%; +58 K) in 18 lowest reported temperatures of growth, against 47 K for guessing, and by 267 K (50%; +255 K) in 8 of decomposition, or 126 K (24%; +37 K) with graphite, against 86 K. Temperatures outside 50 to 650 °C count as those ends, and without graphite 9 of the 15 precursors didn't decompose below 650 °C. Most of the processes that grew the metal burn the ligands of Ru, Rh or Ir, and none confirms the model's growth from a chloride, or of a silicide or an aluminide. The model also missed our pass mark on published processes for Co, Cu, Ni, Pt, W and four nitrides, with no silicide or aluminide among them. They were listed beforehand, but the model was then changed after runs on closely related cycles, and a few weren't calculated. In rev-vdW-DF2 it grew the metal in 13 of 15 that did (7 if every adsorbate crowds every other, and 4 in RPBE), though two of those were only a Cu precursor's own decomposition. The count stayed at 13 until more of nitrogen's steps were added, which made it 14, but that came after these results had been seen, so the gain is no test. It grew the metal in just 2 of 12 more that had been set aside as poorer tests. It grew a conducting nitride in 2 of 10 that did, and only from 450 °C. Of 28 that gave an oxide, another nitride or nothing, it wrongly grew the conductor in 11 (4 with that crowding), and nothing in 14. With O₂ or O₃ as the only co-reactant, all 12 processes of Co, Cu, Ni and W really gave oxides, but it gave the metal in 7. It was off by a mean 122 K (23% of the absolute temperature; +89 K with its sign) in 11 lowest reported temperatures of growth, most of all on the nitrides, against 79 K for guessing their median. In 11 temperatures of decomposition, many only bounds and none on Cu or Ni, it was off by 264 K (51%; +264 K), or 135 K (26%; +84 K) with graphite, against 66 K. Those figures count as 650 °C the 2 that didn't grow below that, and the 7 that didn't decompose (1 with graphite)."], "members": [{"member": "Ru(0001)", "note": "As the precursor lands, a ligand already lets go of much of its hold on the metal, so its binding includes that, and its first barriers aren't those of the whole molecule. Whether a search finds such a form is partly chance, and can make similar precursors' binding differ by over 2 eV. The precursor's carbon has no sink in the model's main runs, so any that stays shuts the face, and limits the growth by assumption. A lack of deposition by the precursor alone, or a window's upper end, is therefore no sign that it's stable. In the other limit, if its carbon can also become graphite with no barrier, which may be too easy, the precursor alone first goes on depositing at 200 °C in rev-vdW-DF2. Only bare C atoms and chains become graphite, so any other fragments can jam the face, and delay that by over 100 K.", "r²SCAN+rVV10": 0.0, "optB88-vdW": 0.0, "RPBE": 0.0}, {"member": "Ru(10-11)", "note": "As the precursor lands, a ligand already lets go of much of its hold on the metal, so its binding includes that, and its first barriers aren't those of the whole molecule. Whether a search finds such a form is partly chance, and can make similar precursors' binding differ by over 2 eV. The precursor's carbon has no sink in the model's main runs, so any that stays shuts the face, and limits the growth by assumption. A lack of deposition by the precursor alone, or a window's upper end, is therefore no sign that it's stable. In the other limit, if its carbon can also become graphite with no barrier, which may be too easy, the precursor alone first goes on depositing at 400 °C in rev-vdW-DF2. Only bare C atoms and chains become graphite, so any other fragments can jam the face, and delay that by over 100 K. At 375 to 400 °C in rev-vdW-DF2; 400 °C in optB88-vdW the cycles don't settle, but swing, and their mean is given. Such swings need the model's uniform layer, and may not be real.", "r²SCAN+rVV10": 0.0, "optB88-vdW": 0.0, "RPBE": 75.0}, {"member": "Ru(10-15)", "note": "In the model all sites are alike, and each fragment and top has the best place that was found, so on this face every site can act as the step's edge, and the terraces have no paths of their own. As the precursor lands, a ligand already lets go of much of its hold on the metal, so its binding includes that, and its first barriers aren't those of the whole molecule. Whether a search finds such a form is partly chance, and can make similar precursors' binding differ by over 2 eV. The precursor's carbon has no sink in the model's main runs, so any that stays shuts the face, and limits the growth by assumption. A lack of deposition by the precursor alone, or a window's upper end, is therefore no sign that it's stable. In the other limit, if its carbon can also become graphite with no barrier, which may be too easy, the precursor alone first goes on depositing at 625 °C in rev-vdW-DF2. Only bare C atoms and chains become graphite, so any other fragments can jam the face, and delay that by over 100 K. At 500 °C in r²SCAN+rVV10 the cycles don't settle, but swing, and their mean is given. Such swings need the model's uniform layer, and may not be real.", "r²SCAN+rVV10": 0.0, "optB88-vdW": 0.0, "RPBE": 50.0}]}]}